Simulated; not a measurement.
{"series": "A film of polar (Pca2₁) Hf₀.₅Zr₀.₅O₂ (001), 8 cation planes thick, at the polar bulk's lattice, between two like electrodes, polarised upwards, with one O vacancy in the outermost layer at the top face", "what_changes": "both electrodes", "about": "These values are gathered from the members' own records, and the series may have further members that aren't given here. A pair of members is compared in the methods that have both. The methods disagree on it if two put it in opposite orders, each by more than any stated margin, and it's otherwise too close to tell if one is within that margin. Signs are counted likewise. A percentage is null where the mean size is within the margin. Agreement between methods doesn't show that they're right.", "quantities": [{"quantity": "the energy to make the defect, in eV, against half of O₂", "methods_and_checks": ["Each is a shorted, periodic stack at 0 K, relaxed in r²SCAN+rVV10 in VASP from one domain, with interfaces that the learned potential PET-MAD proposed. The other methods are single points on that structure. The electrodes are strained onto the film, by amounts and in cells that can differ between members. An alloy is one ordered arrangement. A stack with an electrode of pure Fe, Co or Ni has collinear spin, and any other has no spin, even if it's magnetic. A defect can trade electrons with the electrodes, and a charged one is then a sheet of charge, which can cost more than a dilute one would. These energies have no measured values to be checked against. Faces of nearly the same energy can have very different barriers, and the search can miss a lower one. Between HfO₂, Hf₀.₅Zr₀.₅O₂ and ZrO₂ on one electrode, beyond the usual shift between those films, 30% of the barriers differed by over 0.25 eV (14% of their mean), and the worst by 2.5 eV, which can reverse the change on switching. So such a difference may come from the face that was found, and not from the film or electrode."], "members": [{"member": "Co-ended CoSi₂(001)", "note": "There is one in 53 Å², and the emptied site is 17.4 Å above the bottom cation plane. Its cell has 53 Å², with an electrode strained by up to 5%.", "r²SCAN+rVV10": 5.12, "PBEsol": 4.69, "LDA": 5.16, "RPBE": 4.19}, {"member": "CoAl(110)", "note": "There is one in 79 Å², and the emptied site is 17.5 Å above the bottom cation plane. Its cell has 79 Å², with an electrode strained by up to 7%. It has doubts on a distorted electrode, spin and large moves of the atoms near its defect.", "r²SCAN+rVV10": 4.22, "PBEsol": 3.94, "LDA": 4.3, "RPBE": 3.64}, {"member": "Ir(110)", "note": "There is one in 79 Å², and the emptied site is 18.0 Å above the bottom cation plane. Its cell has 79 Å², with an electrode strained by up to 4%. It has doubts on a distorted electrode and a change in the film itself.", "r²SCAN+rVV10": 3.74, "PBEsol": 3.44, "LDA": 3.86, "RPBE": 2.91}, {"member": "IrAl(110)", "note": "There is one in 79 Å², and the emptied site is 18.1 Å above the bottom cation plane. Its cell has 79 Å², with an electrode strained by up to 3%.", "r²SCAN+rVV10": 3.92, "PBEsol": 3.65, "LDA": 4.12, "RPBE": 3.15}, {"member": "Mo(110)", "note": "There is one in 79 Å², and the emptied site is 18.7 Å above the bottom cation plane. Its cell has 79 Å², with an electrode strained by up to 3%.", "r²SCAN+rVV10": 4.32, "PBEsol": 4.02, "LDA": 4.45, "RPBE": 3.62}, {"member": "O-ended IrO₂(100)", "note": "There is one in 79 Å², and the emptied site is 19.0 Å above the bottom cation plane. Its cell has 79 Å², with an electrode strained by up to 5%.", "r²SCAN+rVV10": 3.17, "PBEsol": 3.05, "LDA": 3.54, "RPBE": 2.44}, {"member": "O-ended RuO₂(100)", "note": "There is one in 79 Å², and the emptied site is 19.0 Å above the bottom cation plane. Its cell has 79 Å², with an electrode strained by up to 4%. It has doubts on spin.", "r²SCAN+rVV10": 2.92, "PBEsol": 2.86, "LDA": 3.32, "RPBE": 2.13}, {"member": "Pt(110)", "note": "There is one in 79 Å², and the emptied site is 18.0 Å above the bottom cation plane. Its cell has 79 Å², with an electrode strained by up to 6%. It has doubts on a distorted electrode and a change in the film itself.", "r²SCAN+rVV10": 3.08, "PBEsol": 2.73, "LDA": 3.08, "RPBE": 2.42}, {"member": "Rh(110)", "note": "There is one in 79 Å², and the emptied site is 18.0 Å above the bottom cation plane. Its cell has 79 Å², with an electrode strained by up to 2%.", "r²SCAN+rVV10": 4.08, "PBEsol": 3.69, "LDA": 4.07, "RPBE": 3.29}, {"member": "RhAl(110)", "note": "There is one in 79 Å², and the emptied site is 18.0 Å above the bottom cation plane. Its cell has 79 Å², with an electrode strained by up to 4%.", "r²SCAN+rVV10": 4.28, "PBEsol": 3.96, "LDA": 4.4, "RPBE": 3.55}, {"member": "Ru(0001)", "note": "There is one in 79 Å², and the emptied site is 17.9 Å above the bottom cation plane. Its cell has 79 Å², with an electrode strained by up to 6%.", "r²SCAN+rVV10": 4.18, "PBEsol": 3.82, "LDA": 4.2, "RPBE": 3.47}, {"member": "RuAl(110)", "note": "There is one in 79 Å², and the emptied site is 18.4 Å above the bottom cation plane. Its cell has 79 Å², with an electrode strained by up to 3%.", "r²SCAN+rVV10": 3.99, "PBEsol": 3.63, "LDA": 4.09, "RPBE": 3.17}, {"member": "Si-ended MoSi₂(001)", "note": "There is one in 53 Å², and the emptied site is 17.7 Å above the bottom cation plane. Its cell has 53 Å², with an electrode strained by up to 4%. It has doubts on a distorted electrode.", "r²SCAN+rVV10": 4.73, "PBEsol": 4.3, "LDA": 4.71, "RPBE": 3.94}, {"member": "Ta-ended TaN(111)", "note": "There is one in 79 Å², and the emptied site is 18.5 Å above the bottom cation plane. Its cell has 79 Å², with an electrode strained by up to 3%. It has doubts on a distorted electrode.", "r²SCAN+rVV10": 4.63, "PBEsol": 4.31, "LDA": 4.82, "RPBE": 3.77}, {"member": "Ti-ended TiN(111)", "note": "There is one in 79 Å², and the emptied site is 16.1 Å above the bottom cation plane. Its cell has 79 Å², with an electrode strained by up to 1%.", "r²SCAN+rVV10": 5.62, "PBEsol": 5.17, "LDA": 5.67, "RPBE": 4.61}], "agreement": {"margin": 0.05, "all methods": {"on_each_member's_sign": {"agree": 15, "disagree": 0}, "on_each_pair's_order": {"agree": 95, "disagree": 3, "too_close_to_tell": 7}}, "PBEsol against r²SCAN+rVV10": {"on_each_member's_sign": {"agree": 15, "disagree": 0}, "on_each_pair's_order": {"agree": 98, "disagree": 1, "too_close_to_tell": 6}, "mean_difference": -0.316, "mean_absolute_difference_as_percent_of_the_mean_size": 7.6, "mean_absolute_difference_in_changes_between_members_as_percent_of_their_mean_size": 13.9}, "LDA against r²SCAN+rVV10": {"on_each_member's_sign": {"agree": 15, "disagree": 0}, "on_each_pair's_order": {"agree": 98, "disagree": 2, "too_close_to_tell": 5}, "mean_difference": 0.119, "mean_absolute_difference_as_percent_of_the_mean_size": 3.0, "mean_absolute_difference_in_changes_between_members_as_percent_of_their_mean_size": 16.5}, "RPBE against r²SCAN+rVV10": {"on_each_member's_sign": {"agree": 15, "disagree": 0}, "on_each_pair's_order": {"agree": 99, "disagree": 1, "too_close_to_tell": 5}, "mean_difference": -0.78, "mean_absolute_difference_as_percent_of_the_mean_size": 18.9, "mean_absolute_difference_in_changes_between_members_as_percent_of_their_mean_size": 14.2}}}]}